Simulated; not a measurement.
{"series": "Ordered monolayers: R–COOH → RCOO* + ½ H₂; bare Nb(110); 3.72 molecules per nm²", "what_changes": "the tail", "about": "These values are gathered from the members' own records, and the series may have further members that aren't given here. A pair of members is compared in the methods that have both. The methods disagree on it if two put it in opposite orders, each by more than any stated margin, and it's otherwise too close to tell if one is within that margin. Signs are counted likewise. A percentage is null where the mean size is within the margin. Agreement between methods doesn't show that they're right.", "quantities": [{"quantity": "the energy of the equation, per molecule, in eV", "methods_and_checks": ["Plane-wave PAW DFT in VASP 6.6.1, at 0 K with no vibrations. rev-vdW-DF2 relaxed the structures, and r²SCAN+rVV10, optB88-vdW and BEEF-vdW are single points on those. These calculations missed our marks against measured monolayers, as their changes of work function are off by 69 to 87%, mostly too negative, and their energies are unchecked. A second, harder search of 55 random layers found a packing over 0.1 eV lower for 3 of them, by up to 0.3 eV (16%). It moved their changes of work function, which depend strongly on the packing, by about 0.14 eV (12%) on average, and by up to 1.6 eV."], "members": [{"member": "R = butyl", "note": "A carboxylate has bent over, and binds through its carbon too, with two single C–O bonds. Its dipole is unlike the upright form's.", "rev-vdW-DF2": -3.49, "r²SCAN+rVV10": -3.78, "optB88-vdW": -3.64, "BEEF-vdW": -2.9}, {"member": "R = phenyl", "note": "A carboxylate has bent over, and binds through its carbon too, with two single C–O bonds. Its dipole is unlike the upright form's.", "rev-vdW-DF2": -3.43, "r²SCAN+rVV10": -3.76, "optB88-vdW": -3.57, "BEEF-vdW": -2.75}, {"member": "R = octyl", "note": "A carboxylate has bent over, and binds through its carbon too, with two single C–O bonds. Its dipole is unlike the upright form's.", "rev-vdW-DF2": -3.85, "r²SCAN+rVV10": -4.14, "optB88-vdW": -4.13, "BEEF-vdW": -3.19}, {"member": "R = 1H,1H,2H,2H-perfluorodecyl", "note": "A carboxylate has bent over, and binds through its carbon too, with two single C–O bonds. Its dipole is unlike the upright form's.", "rev-vdW-DF2": -3.84, "r²SCAN+rVV10": -4.3, "optB88-vdW": -4.33, "BEEF-vdW": -3.57}, {"member": "R = dodecyl", "note": "A carboxylate has bent over, and binds through its carbon too, with two single C–O bonds. Its dipole is unlike the upright form's.", "rev-vdW-DF2": -4.2, "r²SCAN+rVV10": -4.51, "optB88-vdW": -4.63, "BEEF-vdW": -3.45}, {"member": "R = octadecyl", "note": "A carboxylate has bent over, and binds through its carbon too, with two single C–O bonds. Its dipole is unlike the upright form's.", "rev-vdW-DF2": -4.74, "r²SCAN+rVV10": -5.06, "optB88-vdW": -5.39, "BEEF-vdW": -3.89}], "agreement": {"margin": 0.1, "all methods": {"on_each_member's_sign": {"agree": 6, "disagree": 0}, "on_each_pair's_order": {"agree": 12, "disagree": 1, "too_close_to_tell": 2}}, "r²SCAN+rVV10 against rev-vdW-DF2": {"on_each_member's_sign": {"agree": 6, "disagree": 0}, "on_each_pair's_order": {"agree": 13, "disagree": 0, "too_close_to_tell": 2}, "mean_difference": -0.333, "mean_absolute_difference_as_percent_of_the_mean_size": 8.5, "mean_absolute_difference_in_changes_between_members_as_percent_of_their_mean_size": 11.3}, "optB88-vdW against rev-vdW-DF2": {"on_each_member's_sign": {"agree": 6, "disagree": 0}, "on_each_pair's_order": {"agree": 13, "disagree": 0, "too_close_to_tell": 2}, "mean_difference": -0.357, "mean_absolute_difference_as_percent_of_the_mean_size": 9.1, "mean_absolute_difference_in_changes_between_members_as_percent_of_their_mean_size": 42.8}, "BEEF-vdW against rev-vdW-DF2": {"on_each_member's_sign": {"agree": 6, "disagree": 0}, "on_each_pair's_order": {"agree": 12, "disagree": 1, "too_close_to_tell": 2}, "mean_difference": 0.633, "mean_absolute_difference_as_percent_of_the_mean_size": 16.1, "mean_absolute_difference_in_changes_between_members_as_percent_of_their_mean_size": 39.1}}}, {"quantity": "the change of work function, in eV", "methods_and_checks": ["Plane-wave PAW DFT in VASP 6.6.1, at 0 K with no vibrations. rev-vdW-DF2 relaxed the structures, and r²SCAN+rVV10, optB88-vdW and BEEF-vdW are single points on those. These calculations missed our marks against measured monolayers, as their changes of work function are off by 69 to 87%, mostly too negative, and their energies are unchecked. A second, harder search of 55 random layers found a packing over 0.1 eV lower for 3 of them, by up to 0.3 eV (16%). It moved their changes of work function, which depend strongly on the packing, by about 0.14 eV (12%) on average, and by up to 1.6 eV."], "members": [{"member": "R = butyl", "note": "A carboxylate has bent over, and binds through its carbon too, with two single C–O bonds. Its dipole is unlike the upright form's.", "rev-vdW-DF2": -1.03, "r²SCAN+rVV10": -1.18, "optB88-vdW": -0.98, "BEEF-vdW": -0.9}, {"member": "R = phenyl", "note": "A carboxylate has bent over, and binds through its carbon too, with two single C–O bonds. Its dipole is unlike the upright form's.", "rev-vdW-DF2": -1.13, "r²SCAN+rVV10": -1.27, "optB88-vdW": -1.08, "BEEF-vdW": -0.99}, {"member": "R = octyl", "note": "A carboxylate has bent over, and binds through its carbon too, with two single C–O bonds. Its dipole is unlike the upright form's.", "rev-vdW-DF2": -1.02, "r²SCAN+rVV10": -1.17, "optB88-vdW": -0.97, "BEEF-vdW": -0.89}, {"member": "R = 1H,1H,2H,2H-perfluorodecyl", "note": "A carboxylate has bent over, and binds through its carbon too, with two single C–O bonds. Its dipole is unlike the upright form's.", "rev-vdW-DF2": 1.04, "r²SCAN+rVV10": 0.93, "optB88-vdW": 1.11, "BEEF-vdW": 1.21}, {"member": "R = dodecyl", "note": "A carboxylate has bent over, and binds through its carbon too, with two single C–O bonds. Its dipole is unlike the upright form's.", "rev-vdW-DF2": -1.02, "r²SCAN+rVV10": -1.17, "optB88-vdW": -0.97, "BEEF-vdW": -0.9}, {"member": "R = octadecyl", "note": "A carboxylate has bent over, and binds through its carbon too, with two single C–O bonds. Its dipole is unlike the upright form's.", "rev-vdW-DF2": -1.03, "r²SCAN+rVV10": -1.17, "optB88-vdW": -0.97, "BEEF-vdW": -0.9}], "agreement": {"margin": 0.3, "all methods": {"on_each_member's_sign": {"agree": 6, "disagree": 0}, "on_each_pair's_order": {"agree": 5, "disagree": 0, "too_close_to_tell": 10}}, "r²SCAN+rVV10 against rev-vdW-DF2": {"on_each_member's_sign": {"agree": 6, "disagree": 0}, "on_each_pair's_order": {"agree": 5, "disagree": 0, "too_close_to_tell": 10}, "mean_difference": -0.14, "mean_absolute_difference_as_percent_of_the_mean_size": 13.4, "mean_absolute_difference_in_changes_between_members_as_percent_of_their_mean_size": 2.2}, "optB88-vdW against rev-vdW-DF2": {"on_each_member's_sign": {"agree": 6, "disagree": 0}, "on_each_pair's_order": {"agree": 5, "disagree": 0, "too_close_to_tell": 10}, "mean_difference": 0.055, "mean_absolute_difference_as_percent_of_the_mean_size": 5.3, "mean_absolute_difference_in_changes_between_members_as_percent_of_their_mean_size": 1.2}, "BEEF-vdW against rev-vdW-DF2": {"on_each_member's_sign": {"agree": 6, "disagree": 0}, "on_each_pair's_order": {"agree": 5, "disagree": 0, "too_close_to_tell": 10}, "mean_difference": 0.137, "mean_absolute_difference_as_percent_of_the_mean_size": 13.1, "mean_absolute_difference_in_changes_between_members_as_percent_of_their_mean_size": 2.6}}}]}